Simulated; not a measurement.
{"material": "Pmc2₁ ScAlN₂(100) [wurtzite (11-20)] on P6₃/mmc MoTe₂(0001)", "family": "junctions of semiconductors and insulators", "design": {"substrate": "MoTe2", "film": "ScAlN2", "fit": 1}, "method": "One abrupt interface between two stoichiometric slabs in vacuum, at 0 K, with the film strained to the substrate. Indices are on the axes of each space group's standard setting. Each crystal was relaxed beforehand in r²SCAN+rVV10 in VASP. The learned potential PET-MAD ranked its faces and endings, and with D3 chose the arrangement, and but for magnetic metals and some other magnets set the film's thinning and inner displacements and each slab's far face, which DFT holds as they are. r²SCAN+rVV10 in our DFT code (PAW, 480 eV, dipole correction) relaxed up to 6 Å on each side of the interface, and the same atoms of each slab alone, for up to three pairs of endings. The values are those of the pair with the highest work of separation less the cost of its two cuts, which is the potential's less what the bare slabs gain in DFT. Band edges are those of the unstrained bulk crystals in HSE06, plus any spin–orbit shift from r²SCAN in VASP, lined up by the atoms' potentials in each slab's middle, and followed to the interface along any field there.", "check_against_measurements": {"summary": "The valence offsets were compared with published measurements on 103 pairs, whatever face was measured, and the conduction offsets on 40, many of them derived from measured gaps. They were 0.91 and 0.93 eV off (root mean square). Half of the valence offsets were within 0.38 eV, but 19 missed by over 1 eV, and the worst by 3.9 eV. Sorted afterwards, those with a face that is said to be made neutral by a partly filled plane, or with a warning of a field, did no better than predicting no change, and those with a gap of over 6 eV were about 1.2 eV off. The work and the dipole are unchecked. About a fifth of the library was added after this comparison: most of its magnets, ordered alloys and semimetals, every crystal of over 24 atoms, and those with Pr, Nd or a noble gas.", "properties": {"valence offset": {"bar": "missed, with a mean error in a change of 0.92 eV, against a bar of 0.35 and 1.76 for predicting no change", "least_change_taken_as_resolved": "0.95 eV"}, "conduction offset": {"bar": "missed, with a mean error in a change of 0.70 eV, against a bar of 0.35 and 1.42 for predicting no change", "least_change_taken_as_resolved": "0.95 eV"}}}, "warnings": ["Under this face, ScAlN₂'s ordered cell has planes with unlike shares of Sc and Al, where a random alloy's are alike. So its bare levels and the values belong to this ordering and ending, and needn't be the alloy's.", "ScAlN₂ is a small ordered cell, which stands for a crystal whose mixed atoms are usually disordered. Its gap and band edges may differ from a random one's by a few tenths of an eV.", "Nothing tests how far the two crystals would react in time, or whether this interface could be grown. Other faces, endings or oxygen contents can give very different values."], "caution": "Some of these results are doubtful; see the notes after them.", "substrate": {"formula": "MoTe2", "space_group": "P6_3/mmc", "lattice_lengths_A": [3.546, 3.546, 14.239], "face": "(0001)", "cells_in_the_ending": 1, "outer_planes_before_relaxing": "Te, Mo at 1.8 Å", "on_the_relaxed_bare_face": "each element's outermost atom lies at a depth of 0.0 Å for Te and 1.8 Å for Mo", "hse06_gap_eV": 1.21, "r2scan_rvv10_gap_without_spin_orbit_coupling_eV": 0.9, "spin_orbit_coupling_included": true, "bare_ionisation_energy_eV": 5.14, "bare_electron_affinity_eV": 3.93}, "film": {"formula": "ScAlN2", "space_group": "Pmc2_1", "lattice_lengths_A": [3.322, 5.916, 4.934], "face": "(100)", "cells_in_the_ending": 1, "outer_planes_before_relaxing": "Sc₂N₂, Al₂N₂ at 1.7 Å", "on_the_relaxed_bare_face": "each element's outermost atom lies at a depth of 0.0 Å for Sc, 0.1 Å for N and 1.7 Å for Al", "note": "The lattice lengths are the unstrained crystal's, and the bare levels the strained film's.", "hse06_gap_eV": 4.21, "r2scan_rvv10_gap_without_spin_orbit_coupling_eV": 3.37, "spin_orbit_coupling_included": false, "bare_ionisation_energy_eV": 4.08, "bare_electron_affinity_eV": -0.13}, "fit": "3 cells of ScAlN₂(100) on 8 of MoTe₂(0001), with [010] along [1-100], in 87.1 Å² and 240 atoms; the film is strained by +3.8% and −4.2% in the plane and +0.1% along its normal", "values": {"valence_offset_eV": 0.08, "conduction_offset_eV": 3.08, "work_of_separation_J_per_m2": 0.52, "shortest_distance_across_A": 3.1, "interface_dipole_eV": -0.98, "alignment": "between types I and II, as the two valence edges are nearly level"}, "standard_errors": {}, "definitions": {"valence_offset_eV": "The film's valence edge less the substrate's.", "conduction_offset_eV": "The film's conduction edge less the substrate's.", "work_of_separation_J_per_m2": "The energy to part the interface into two relaxed slabs, with the film still strained.", "shortest_distance_across_A": "The shortest distance between an atom of the substrate and one of the film.", "interface_dipole_eV": "How far joining raises the film's levels against the substrate's, from where a common vacuum level puts them."}, "search": ["the learned potential PET-MAD, with D3's dispersion, relaxed 32 placings of 2 pairs of endings, and has a work of separation of 0.70 J/m² for this one", "MoTe₂ ends, before relaxing and in one cell of its face, in Te, Mo at 1.8 Å", "ScAlN₂ ends, before relaxing and in one cell of its face, in Sc₂N₂, Al₂N₂ at 1.7 Å", "ScAlN₂'s indices are on its ordered cell's axes, and its (100) is the (11-20) face of its parent wurtzite"], "other_endings": ["in the same DFT with ScAlN₂ ending in Al₂N₂, Sc₂N₂ at 1.7 Å, which ranks 0.13 J/m² behind: valence offset −1.10 eV, conduction offset +1.90 eV, dipole +0.58 eV and work of separation 0.40 J/m², with a bare ionisation energy of 6.82 eV for ScAlN₂ and Al–Te nearest across (its joined cell's furthest atom, of Al, moved 0.39 Å; less sure, for states deep in a bare slab's gap)"], "bonding": "shortest distance across 3.10 Å (Sc–Te, the film's atom first); contacts within 1.17 times their covalent radii and 0.7 Å of both atoms' shortest: Sc–Te 5.7 per nm² at 3.10–3.31 Å", "structure": {"cell_A": [[0.0, 6.142, 0.0], [-14.183, 0.0, 0.0], [0.0, 0.0, 60.48]], "symbols": "Te Mo Te Te Mo Te Te Mo Te Te Mo Te Te Mo Te Te Mo Te Te Mo Te Te Mo Te Te Mo Te Te Mo Te Te Mo Te Te Mo Te Te Mo Te Te Mo Te Te Mo Te Te Mo Te Te Mo Te Te Mo Te Te Mo Te Te Mo Te Te Mo Te Te Mo Te Te Mo Te Te Mo Te Te Mo Te Te Mo Te Te Mo Te Te Mo Te Te Mo Te Te Mo Te Te Mo Te Te Mo Te Al Al N N Sc Sc N N Al Al N N Sc Sc N N Al Al N N Sc Sc N N Al Al N N Sc Sc N N Al Al N N Sc Sc N N Al Al N N Sc Sc N N Al Al N N Sc Sc N N Al Al N N Sc Sc N N Al Al N N Sc Sc N N Al Al N N Sc Sc N N Al Al N N Sc Sc N N Al Al N N Sc Sc N N Al Al N N Sc Sc N N Al Al N N Sc Sc N N Al Al N N Sc Sc N N Al Al N N Sc Sc N N Al Al N N Sc Sc N N Al Al N N Sc Sc N N", "substrate_atoms": 96, "positions_from_the_learned_potential_A": [[-8.87, 1.02, 7.09], [-10.64, 2.05, 8.88], [-8.87, 1.02, 10.67], [-10.64, 2.05, 14.15], [-8.86, 1.02, 15.94], [-10.64, 2.05, 17.74], [-8.86, 1.02, 21.27], [-10.64, 2.05, 23.06], [-8.86, 1.02, 24.86], [-10.63, 2.07, 28.31], [-8.86, 1.06, 30.1], [-10.6, 2.11, 31.9], [-10.64, 4.09, 7.09], [-12.42, 5.12, 8.88], [-10.64, 4.09, 10.67], [-12.41, 5.12, 14.15], [-10.64, 4.09, 15.94], [-12.41, 5.12, 17.74], [-10.64, 4.09, 21.27], [-12.41, 5.12, 23.06], [-10.64, 4.09, 24.86], [-12.42, 5.15, 28.33], [-10.61, 4.13, 30.08], [-12.34, 5.15, 31.92], [-5.32, 1.02, 7.09], [-7.1, 2.05, 8.88], [-5.32, 1.02, 10.67], [-7.09, 2.05, 14.15], [-5.32, 1.02, 15.94], [-7.09, 2.05, 17.74], [-5.32, 1.02, 21.27], [-7.09, 2.05, 23.06], [-5.32, 1.02, 24.86], [-7.06, 2.08, 28.34], [-5.33, 1.05, 30.19], [-7.12, 2.09, 31.94], [-7.1, 4.09, 7.09], [-8.87, 5.12, 8.88], [-7.1, 4.09, 10.67], [-8.86, 5.12, 14.15], [-7.09, 4.09, 15.94], [-8.86, 5.12, 17.74], [-7.09, 4.09, 21.27], [-8.86, 5.12, 23.06], [-7.09, 4.09, 24.86], [-8.84, 5.15, 28.3], [-7.1, 4.12, 30.13], [-8.87, 5.16, 31.9], [-1.78, 1.02, 7.09], [-3.55, 2.05, 8.88], [-1.78, 1.02, 10.67], [-3.55, 2.05, 14.15], [-1.77, 1.02, 15.94], [-3.55, 2.05, 17.74], [-1.77, 1.02, 21.27], [-3.55, 2.05, 23.06], [-1.77, 1.02, 24.86], [-3.53, 2.07, 28.41], [-1.76, 1.06, 30.21], [-3.55, 2.06, 31.99], [-3.55, 4.09, 7.09], [-5.33, 5.12, 8.88], [-3.55, 4.09, 10.67], [-5.32, 5.12, 14.15], [-3.55, 4.09, 15.94], [-5.32, 5.12, 17.74], [-3.55, 4.09, 21.27], [-5.32, 5.12, 23.06], [-3.55, 4.09, 24.86], [-5.29, 5.15, 28.38], [-3.56, 4.11, 30.21], [-5.36, 5.14, 31.95], [-12.42, 1.02, 7.09], [-0.01, 2.05, 8.88], [-12.42, 1.02, 10.67], [-14.18, 2.05, 14.15], [-12.41, 1.02, 15.94], [-14.18, 2.05, 17.74], [-12.41, 1.02, 21.27], [-14.18, 2.05, 23.06], [-12.41, 1.02, 24.86], [-0.01, 2.07, 28.38], [-12.38, 1.05, 30.14], [-14.13, 2.06, 31.96], [-0.0, 4.09, 7.09], [-1.78, 5.12, 8.88], [-0.01, 4.09, 10.67], [-1.77, 5.12, 14.15], [0.0, 4.09, 15.94], [-1.77, 5.12, 17.74], [0.0, 4.09, 21.27], [-1.77, 5.12, 23.06], [0.0, 4.09, 24.86], [-1.77, 5.14, 28.42], [-14.14, 4.11, 30.18], [-1.74, 5.12, 31.96], [-4.28, 3.95, 53.09], [-1.92, 2.42, 53.09], [-6.05, 4.08, 53.39], [-3.68, 2.28, 53.39], [-6.44, 5.22, 51.77], [-4.08, 1.15, 51.77], [-3.88, 5.13, 51.7], [-6.25, 1.24, 51.7], [-4.2, 4.14, 50.04], [-1.84, 2.23, 50.04], [-6.11, 4.05, 50.09], [-3.74, 2.32, 50.09], [-6.44, 5.19, 48.41], [-4.08, 1.18, 48.41], [-3.91, 5.14, 48.41], [-6.27, 1.23, 48.41], [-4.2, 4.15, 46.74], [-1.84, 2.22, 46.75], [-6.1, 4.03, 46.75], [-3.74, 2.34, 46.75], [-6.44, 5.19, 45.08], [-4.08, 1.18, 45.08], [-3.91, 5.14, 45.08], [-6.27, 1.23, 45.08], [-4.2, 4.15, 43.42], [-1.84, 2.22, 43.42], [-6.1, 4.03, 43.42], [-3.74, 2.34, 43.42], [-6.44, 5.19, 41.76], [-4.08, 1.18, 41.76], [-3.91, 5.14, 41.76], [-6.27, 1.23, 41.76], [-4.2, 4.15, 40.09], [-1.84, 2.22, 40.09], [-6.1, 4.03, 40.09], [-3.74, 2.34, 40.09], [-6.43, 5.19, 38.41], [-4.07, 1.17, 38.42], [-3.9, 5.14, 38.47], [-6.27, 1.23, 38.46], [-4.16, 4.17, 36.78], [-1.81, 2.2, 36.8], [-6.07, 4.04, 36.75], [-3.72, 2.33, 36.76], [-6.36, 5.25, 35.09], [-4.01, 1.15, 35.1], [-3.83, 5.27, 35.28], [-6.16, 1.11, 35.27], [-9.01, 3.95, 53.09], [-6.64, 2.42, 53.09], [-10.78, 4.08, 53.39], [-8.41, 2.28, 53.39], [-11.17, 5.22, 51.77], [-8.81, 1.15, 51.77], [-8.61, 5.13, 51.7], [-10.98, 1.24, 51.7], [-8.93, 4.14, 50.04], [-6.56, 2.23, 50.04], [-10.84, 4.05, 50.09], [-8.47, 2.32, 50.09], [-11.17, 5.19, 48.41], [-8.81, 1.18, 48.41], [-8.64, 5.14, 48.41], [-11.0, 1.23, 48.41], [-8.93, 4.15, 46.74], [-6.56, 2.22, 46.75], [-10.83, 4.03, 46.75], [-8.47, 2.34, 46.75], [-11.17, 5.19, 45.08], [-8.81, 1.18, 45.08], [-8.64, 5.14, 45.08], [-11.0, 1.23, 45.08], [-8.93, 4.15, 43.42], [-6.56, 2.22, 43.42], [-10.83, 4.03, 43.42], [-8.47, 2.34, 43.42], [-11.17, 5.19, 41.76], [-8.81, 1.18, 41.76], [-8.64, 5.14, 41.76], [-11.0, 1.23, 41.76], [-8.93, 4.15, 40.09], [-6.56, 2.22, 40.09], [-10.83, 4.03, 40.09], [-8.47, 2.34, 40.09], [-11.14, 5.19, 38.4], [-8.78, 1.18, 38.4], [-8.64, 5.13, 38.46], [-10.99, 1.23, 38.46], [-8.89, 4.18, 36.75], [-6.52, 2.2, 36.76], [-10.81, 4.04, 36.71], [-8.45, 2.33, 36.72], [-11.2, 5.23, 35.06], [-8.77, 1.12, 35.07], [-8.52, 5.28, 35.28], [-10.95, 1.07, 35.27], [-13.74, 3.95, 53.09], [-11.37, 2.42, 53.09], [-1.32, 4.08, 53.39], [-13.14, 2.28, 53.39], [-1.71, 5.22, 51.77], [-13.53, 1.15, 51.77], [-13.34, 5.13, 51.7], [-1.52, 1.24, 51.7], [-13.66, 4.14, 50.04], [-11.29, 2.23, 50.04], [-1.38, 4.05, 50.09], [-13.2, 2.32, 50.09], [-1.72, 5.19, 48.41], [-13.53, 1.18, 48.41], [-13.36, 5.14, 48.41], [-1.54, 1.23, 48.41], [-13.66, 4.15, 46.74], [-11.29, 2.22, 46.75], [-1.37, 4.03, 46.75], [-13.19, 2.34, 46.75], [-1.72, 5.19, 45.08], [-13.53, 1.18, 45.08], [-13.36, 5.14, 45.08], [-1.54, 1.23, 45.08], [-13.66, 4.15, 43.42], [-11.29, 2.22, 43.42], [-1.37, 4.03, 43.42], [-13.19, 2.34, 43.42], [-1.72, 5.19, 41.76], [-13.53, 1.18, 41.76], [-13.36, 5.14, 41.76], [-1.54, 1.23, 41.76], [-13.66, 4.15, 40.09], [-11.29, 2.22, 40.09], [-1.37, 4.03, 40.09], [-13.19, 2.34, 40.09], [-1.7, 5.2, 38.42], [-13.51, 1.17, 38.42], [-13.35, 5.14, 38.47], [-1.53, 1.23, 38.48], [-13.64, 4.17, 36.78], [-11.26, 2.19, 36.76], [-1.37, 4.03, 36.76], [-13.18, 2.33, 36.74], [-1.68, 5.23, 35.1], [-13.54, 1.15, 35.09], [-13.35, 5.28, 35.28], [-1.5, 1.1, 35.29]], "relaxed_positions_A": [[-8.87, 1.02, 7.09], [-10.64, 2.05, 8.88], [-8.87, 1.02, 10.67], [-10.64, 2.05, 14.15], [-8.86, 1.02, 15.94], [-10.64, 2.05, 17.74], [-8.86, 1.02, 21.27], [-10.64, 2.05, 23.06], [-8.86, 1.02, 24.86], [-10.65, 2.05, 28.3], [-8.87, 1.04, 30.09], [-10.6, 2.09, 31.9], [-10.64, 4.09, 7.09], [-12.42, 5.12, 8.88], [-10.64, 4.09, 10.67], [-12.41, 5.12, 14.15], [-10.64, 4.09, 15.94], [-12.41, 5.12, 17.74], [-10.64, 4.09, 21.27], [-12.41, 5.12, 23.06], [-10.64, 4.09, 24.86], [-12.44, 5.13, 28.35], [-10.62, 4.11, 30.07], [-12.32, 5.13, 31.94], [-5.32, 1.02, 7.09], [-7.1, 2.05, 8.88], [-5.32, 1.02, 10.67], [-7.09, 2.05, 14.15], [-5.32, 1.02, 15.94], [-7.09, 2.05, 17.74], [-5.32, 1.02, 21.27], [-7.09, 2.05, 23.06], [-5.32, 1.02, 24.86], [-7.06, 2.05, 28.35], [-5.34, 1.04, 30.21], [-7.15, 2.07, 31.95], [-7.1, 4.09, 7.09], [-8.87, 5.12, 8.88], [-7.1, 4.09, 10.67], [-8.86, 5.12, 14.15], [-7.09, 4.09, 15.94], [-8.86, 5.12, 17.74], [-7.09, 4.09, 21.27], [-8.86, 5.12, 23.06], [-7.09, 4.09, 24.86], [-8.84, 5.13, 28.3], [-7.11, 4.1, 30.13], [-8.89, 5.14, 31.89], [-1.78, 1.02, 7.09], [-3.55, 2.05, 8.88], [-1.78, 1.02, 10.67], [-3.55, 2.05, 14.15], [-1.77, 1.02, 15.94], [-3.55, 2.05, 17.74], [-1.77, 1.02, 21.27], [-3.55, 2.05, 23.06], [-1.77, 1.02, 24.86], [-3.53, 2.07, 28.45], [-1.76, 1.04, 30.26], [-3.57, 2.05, 32.03], [-3.55, 4.09, 7.09], [-5.33, 5.12, 8.88], [-3.55, 4.09, 10.67], [-5.32, 5.12, 14.15], [-3.55, 4.09, 15.94], [-5.32, 5.12, 17.74], [-3.55, 4.09, 21.27], [-5.32, 5.12, 23.06], [-3.55, 4.09, 24.86], [-5.29, 5.14, 28.41], [-3.56, 4.1, 30.26], [-5.39, 5.12, 31.99], [-12.42, 1.02, 7.09], [-0.01, 2.05, 8.88], [-12.42, 1.02, 10.67], [-14.18, 2.05, 14.15], [-12.41, 1.02, 15.94], [-14.18, 2.05, 17.74], [-12.41, 1.02, 21.27], [-14.18, 2.05, 23.06], [-12.41, 1.02, 24.86], [-0.02, 2.06, 28.42], [-12.38, 1.04, 30.15], [-14.12, 2.05, 32.0], [-0.0, 4.09, 7.09], [-1.78, 5.12, 8.88], [-0.01, 4.09, 10.67], [-1.77, 5.12, 14.15], [0.0, 4.09, 15.94], [-1.77, 5.12, 17.74], [0.0, 4.09, 21.27], [-1.77, 5.12, 23.06], [0.0, 4.09, 24.86], [-1.78, 5.14, 28.46], [-14.15, 4.1, 30.22], [-1.75, 5.12, 32.01], [-4.27, 3.94, 53.07], [-1.91, 2.42, 53.07], [-6.04, 4.08, 53.37], [-3.68, 2.28, 53.37], [-6.44, 5.21, 51.75], [-4.07, 1.14, 51.75], [-3.88, 5.12, 51.67], [-6.24, 1.24, 51.67], [-4.19, 4.14, 50.01], [-1.83, 2.22, 50.01], [-6.1, 4.04, 50.06], [-3.74, 2.32, 50.06], [-6.44, 5.18, 48.38], [-4.07, 1.17, 48.38], [-3.9, 5.13, 48.38], [-6.26, 1.23, 48.38], [-4.19, 4.15, 46.72], [-1.83, 2.21, 46.72], [-6.1, 4.03, 46.72], [-3.73, 2.33, 46.72], [-6.44, 5.18, 45.06], [-4.07, 1.17, 45.06], [-3.9, 5.13, 45.06], [-6.26, 1.23, 45.06], [-4.19, 4.15, 43.39], [-1.83, 2.21, 43.39], [-6.1, 4.03, 43.39], [-3.73, 2.33, 43.39], [-6.44, 5.18, 41.73], [-4.07, 1.17, 41.73], [-3.9, 5.13, 41.73], [-6.26, 1.23, 41.73], [-4.19, 4.15, 40.07], [-1.83, 2.21, 40.07], [-6.1, 4.03, 40.07], [-3.73, 2.33, 40.07], [-6.43, 5.18, 38.39], [-4.07, 1.17, 38.4], [-3.88, 5.14, 38.44], [-6.26, 1.23, 38.43], [-4.16, 4.17, 36.77], [-1.81, 2.21, 36.79], [-6.06, 4.04, 36.72], [-3.71, 2.34, 36.73], [-6.35, 5.24, 35.08], [-4.01, 1.17, 35.08], [-3.83, 5.28, 35.26], [-6.16, 1.12, 35.23], [-9.0, 3.94, 53.07], [-6.64, 2.42, 53.07], [-10.77, 4.08, 53.37], [-8.4, 2.28, 53.37], [-11.16, 5.21, 51.75], [-8.8, 1.14, 51.75], [-8.6, 5.12, 51.67], [-10.97, 1.24, 51.67], [-8.92, 4.14, 50.01], [-6.56, 2.22, 50.01], [-10.83, 4.04, 50.06], [-8.46, 2.32, 50.06], [-11.16, 5.18, 48.38], [-8.8, 1.17, 48.38], [-8.63, 5.13, 48.38], [-10.99, 1.23, 48.38], [-8.92, 4.15, 46.72], [-6.56, 2.21, 46.72], [-10.82, 4.03, 46.72], [-8.46, 2.33, 46.72], [-11.16, 5.18, 45.06], [-8.8, 1.17, 45.06], [-8.63, 5.13, 45.06], [-10.99, 1.23, 45.06], [-8.92, 4.15, 43.39], [-6.56, 2.21, 43.39], [-10.82, 4.03, 43.39], [-8.46, 2.33, 43.39], [-11.16, 5.18, 41.73], [-8.8, 1.17, 41.73], [-8.63, 5.13, 41.73], [-10.99, 1.23, 41.73], [-8.92, 4.15, 40.07], [-6.56, 2.21, 40.07], [-10.82, 4.03, 40.07], [-8.46, 2.33, 40.07], [-11.14, 5.18, 38.38], [-8.78, 1.18, 38.38], [-8.62, 5.13, 38.43], [-10.98, 1.23, 38.42], [-8.89, 4.17, 36.74], [-6.52, 2.2, 36.75], [-10.81, 4.04, 36.68], [-8.44, 2.33, 36.69], [-11.22, 5.23, 35.06], [-8.77, 1.14, 35.06], [-8.5, 5.28, 35.25], [-10.94, 1.08, 35.23], [-13.73, 3.94, 53.07], [-11.36, 2.42, 53.07], [-1.31, 4.08, 53.37], [-13.13, 2.28, 53.37], [-1.71, 5.21, 51.75], [-13.53, 1.14, 51.75], [-13.33, 5.12, 51.67], [-1.51, 1.24, 51.67], [-13.65, 4.14, 50.01], [-11.28, 2.22, 50.01], [-1.37, 4.04, 50.06], [-13.19, 2.32, 50.06], [-1.71, 5.18, 48.38], [-13.53, 1.17, 48.38], [-13.36, 5.13, 48.38], [-1.54, 1.23, 48.38], [-13.65, 4.15, 46.72], [-11.28, 2.21, 46.72], [-1.37, 4.03, 46.72], [-13.19, 2.33, 46.72], [-1.71, 5.18, 45.06], [-13.53, 1.17, 45.06], [-13.36, 5.13, 45.06], [-1.54, 1.23, 45.06], [-13.65, 4.15, 43.39], [-11.28, 2.21, 43.39], [-1.37, 4.03, 43.39], [-13.19, 2.33, 43.39], [-1.71, 5.18, 41.73], [-13.53, 1.17, 41.73], [-13.36, 5.13, 41.73], [-1.54, 1.23, 41.73], [-13.65, 4.15, 40.07], [-11.28, 2.21, 40.07], [-1.37, 4.03, 40.07], [-13.19, 2.33, 40.07], [-1.7, 5.2, 38.41], [-13.51, 1.17, 38.39], [-13.33, 5.13, 38.44], [-1.51, 1.23, 38.44], [-13.64, 4.18, 36.78], [-11.26, 2.2, 36.74], [-1.36, 4.03, 36.74], [-13.18, 2.34, 36.71], [-1.69, 5.23, 35.11], [-13.56, 1.18, 35.07], [-13.35, 5.3, 35.26], [-1.51, 1.12, 35.25]], "largest_force_eV_per_A": 0.017}, "notes_on_the_results": {"warnings": ["Alone, the slab of ScAlN₂ has states deep in its gap, as a face that isn't fully reconstructed does. Its bare levels, the dipole and the work may therefore be far from a real surface's, and so may the line-up where the crystals hardly bond.", "The joined cell has next to no gap in r²SCAN, so the offsets depend on how the states there are filled."]}, "run_times": ["structure search with the learned potential PET-MAD and D3 (240 atoms): 500 s on 16 vCPUs (AMD EPYC).", "r²SCAN+rVV10 potentials and edges of a bulk crystal in our DFT code, 2 runs (6 to 8 atoms): 4 s each on 16 vCPUs (AMD EPYC).", "HSE06 band edges of a bulk crystal in our DFT code, 2 runs (6 to 8 atoms): 5 to 31 s each on 16 vCPUs (AMD EPYC, Intel Xeon).", "r²SCAN+rVV10 relaxation of a slab in our DFT code, 5 runs (96 to 240 atoms): 117 to 3,369 s each on 16 vCPUs (AMD EPYC).", "r²SCAN+rVV10 single point of a slab in our DFT code, 5 runs (96 to 240 atoms): 77 to 1,112 s each on 16 vCPUs (AMD EPYC, Intel Xeon)."]}